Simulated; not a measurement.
{"material": "P2₁/c HfO₂(10-1) on Fm-3m AgBr(110)", "family": "junctions of semiconductors and insulators", "design": {"substrate": "AgBr", "film": "HfO2", "fit": 1}, "method": "One abrupt interface between two stoichiometric slabs in vacuum, at 0 K, with the film strained to the substrate. Indices are on the axes of each space group's standard setting. Each crystal was relaxed beforehand in r²SCAN+rVV10 in VASP. The learned potential PET-MAD ranked its faces and endings, and with D3 chose the arrangement, and but for magnetic metals and some other magnets set the film's thinning and inner displacements and each slab's far face, which DFT holds as they are. r²SCAN+rVV10 in our DFT code (PAW, 480 eV, dipole correction) relaxed up to 6 Å on each side of the interface, and the same atoms of each slab alone, for up to three pairs of endings. The values are those of the pair with the highest work of separation less the cost of its two cuts, which is the potential's less what the bare slabs gain in DFT. Band edges are those of the unstrained bulk crystals in HSE06, plus any spin–orbit shift from r²SCAN in VASP, lined up by the atoms' potentials in each slab's middle, and followed to the interface along any field there.", "check_against_measurements": {"summary": "The valence offsets were compared with published measurements on 103 pairs, whatever face was measured, and the conduction offsets on 40, many of them derived from measured gaps. They were 0.91 and 0.93 eV off (root mean square). Half of the valence offsets were within 0.38 eV, but 19 missed by over 1 eV, and the worst by 3.9 eV. Sorted afterwards, those with a face that is said to be made neutral by a partly filled plane, or with a warning of a field, did no better than predicting no change, and those with a gap of over 6 eV were about 1.2 eV off. The work and the dipole are unchecked. About a fifth of the library was added after this comparison: most of its magnets, ordered alloys and semimetals, every crystal of over 24 atoms, and those with Pr, Nd or a noble gas.", "properties": {"valence offset": {"bar": "missed, with a mean error in a change of 0.92 eV, against a bar of 0.35 and 1.76 for predicting no change", "least_change_taken_as_resolved": "0.95 eV"}, "conduction offset": {"bar": "missed, with a mean error in a change of 0.70 eV, against a bar of 0.35 and 1.42 for predicting no change", "least_change_taken_as_resolved": "0.95 eV"}}}, "known_limit": "Our DFT code often warns that a k-mesh, which is shifted off Γ, lacks the crystal's symmetry. For 107 bulk crystals with that warning, the HSE06 gaps were within 0.1 eV of VASP's. Its effect on the slabs is untested.", "warnings": ["Nothing tests how far the two crystals would react in time, or whether this interface could be grown. Other faces, endings or oxygen contents can give very different values."], "caution": "Some of these results are doubtful; see the notes after them.", "substrate": {"formula": "AgBr", "space_group": "Fm-3m", "lattice_lengths_A": [5.74, 5.74, 5.74], "face": "(110)", "cells_in_the_ending": 1, "outer_planes_before_relaxing": "AgBr, AgBr at 2.0 Å", "on_the_relaxed_bare_face": "each element's outermost atom lies at a depth of 0.0 Å for Br and 0.8 Å for Ag", "hse06_gap_eV": 1.94, "r2scan_rvv10_gap_without_spin_orbit_coupling_eV": 1.24, "spin_orbit_coupling_included": true, "bare_ionisation_energy_eV": 6.58, "bare_electron_affinity_eV": 4.64}, "film": {"formula": "HfO2", "space_group": "P2_1/c", "lattice_lengths_A": [5.093, 5.17, 5.267], "face": "(10-1)", "cells_in_the_ending": 1, "outer_planes_before_relaxing": "O, HfO at 0.7 Å, HfO at 1.1 Å, O₂ at 1.9 Å (the cut goes through a plane of O₂, and leaves it partly filled, with O)", "on_the_relaxed_bare_face": "each element's outermost atom lies at a depth of 0.0 Å for O and 0.9 Å for Hf", "note": "The lattice lengths are the unstrained crystal's, and the bare levels the strained film's.", "hse06_gap_eV": 5.67, "r2scan_rvv10_gap_without_spin_orbit_coupling_eV": 4.57, "spin_orbit_coupling_included": true, "bare_ionisation_energy_eV": 7.34, "bare_electron_affinity_eV": 1.68}, "fit": "2 cells of HfO₂(10-1) on 3 of AgBr(110), with [101] along [1-1-2], in 69.9 Å² and 186 atoms; the film is strained by +4.9% and −3.9% in the plane and +0.2% along its normal", "values": {"valence_offset_eV": -1.55, "conduction_offset_eV": 2.17, "work_of_separation_J_per_m2": 0.92, "shortest_distance_across_A": 2.08, "interface_dipole_eV": -0.79, "alignment": "straddling (type I), with the lower conduction edge in AgBr and the higher valence edge in AgBr"}, "standard_errors": {}, "definitions": {"valence_offset_eV": "The film's valence edge less the substrate's.", "conduction_offset_eV": "The film's conduction edge less the substrate's.", "work_of_separation_J_per_m2": "The energy to part the interface into two relaxed slabs, with the film still strained.", "shortest_distance_across_A": "The shortest distance between an atom of the substrate and one of the film.", "interface_dipole_eV": "How far joining raises the film's levels against the substrate's, from where a common vacuum level puts them."}, "search": ["the learned potential PET-MAD, with D3's dispersion, relaxed 32 placings, and has a work of separation of 0.93 J/m² for this one", "AgBr ends, before relaxing and in one cell of its face, in AgBr, AgBr at 2.0 Å", "HfO₂ ends, before relaxing and in one cell of its face, in O, HfO at 0.7 Å, HfO at 1.1 Å, O₂ at 1.9 Å (the cut goes through a plane of O₂, and leaves it partly filled, with O)"], "other_endings": [], "bonding": "shortest distance across 2.08 Å (O–Ag, the film's atom first); contacts within 1.17 times their covalent radii and 0.7 Å of both atoms' shortest: O–Ag 4.3 per nm² at 2.08–2.33 Å, Hf–Br 5.7 per nm² at 2.80–3.34 Å", "structure": {"cell_A": [[4.059, 5.74, 0.0], [-8.117, 5.74, 0.0], [0.0, 0.0, 56.0]], "symbols": "Ag Br Ag Br Ag Br Ag Br Ag Br Ag Br Ag Br Ag Br Ag Br Ag Br Ag Br Ag Br Ag Br Ag Br Ag Br Ag Br Ag Br Ag Br Ag Br Ag Br Ag Br Ag Br Ag Br Ag Br Ag Br Ag Br Ag Br Ag Br Ag Br Ag Br Ag Br Ag Br Ag Br O Hf O O Hf O O Hf O O Hf O O Hf O O Hf O O Hf O O Hf O O Hf O O Hf O O Hf O O Hf O O Hf O O Hf O O Hf O O Hf O O Hf O O Hf O O Hf O O Hf O O Hf O O Hf O O Hf O O Hf O O Hf O O Hf O O Hf O O Hf O O Hf O O Hf O O Hf O O Hf O O Hf O O Hf O O Hf O O Hf O O Hf O O Hf O O Hf O O Hf O", "substrate_atoms": 66, "positions_from_the_learned_potential_A": [[-4.06, 5.76, 7.46], [-4.05, 8.63, 7.07], [-2.02, 8.62, 9.01], [-6.09, 5.76, 9.31], [-4.06, 5.75, 11.33], [-4.05, 8.62, 11.22], [-2.03, 8.61, 13.3], [-2.03, 5.74, 13.3], [-4.06, 11.48, 15.33], [-4.06, 8.61, 15.33], [-2.03, 8.61, 17.36], [-2.03, 5.74, 17.36], [-4.06, 5.74, 19.39], [-4.06, 8.61, 19.39], [-2.03, 8.61, 21.42], [-2.03, 5.74, 21.42], [-3.96, 5.7, 23.54], [-4.14, 8.54, 23.57], [-3.02, 8.48, 26.46], [-2.04, 5.85, 25.54], [-4.82, 6.3, 26.98], [-3.87, 10.37, 28.8], [-0.0, 0.02, 7.46], [0.01, 2.89, 7.07], [-6.08, 8.62, 9.01], [2.03, 5.76, 9.31], [-0.0, 0.01, 11.33], [0.0, 2.88, 11.22], [2.03, 2.87, 13.3], [-6.09, 5.74, 13.3], [0.0, 5.74, 15.33], [0.0, 2.87, 15.33], [2.03, 2.87, 17.36], [-6.09, 5.74, 17.36], [0.0, 0.0, 19.39], [0.0, 2.87, 19.39], [-6.09, 8.61, 21.42], [-6.09, 5.74, 21.42], [-0.04, 0.24, 23.26], [0.07, 3.03, 23.51], [-5.81, 8.77, 25.66], [-6.3, 5.33, 25.22], [0.48, 1.0, 27.36], [0.18, 3.56, 27.31], [-0.0, 5.76, 7.46], [-4.05, 2.89, 7.07], [-2.02, 2.88, 9.01], [-2.03, 5.76, 9.31], [-0.0, 5.75, 11.33], [-4.05, 2.88, 11.22], [-2.03, 2.87, 13.3], [2.03, 5.74, 13.3], [-4.06, 5.74, 15.33], [0.0, 8.61, 15.33], [-2.03, 2.87, 17.36], [2.03, 5.74, 17.36], [0.0, 5.74, 19.39], [0.0, 8.61, 19.39], [-2.03, 2.87, 21.42], [2.03, 5.74, 21.42], [-0.06, 5.81, 23.6], [-0.01, 8.6, 23.37], [-2.25, 3.14, 25.45], [2.21, 6.02, 25.43], [0.99, 7.06, 27.51], [-4.65, 3.35, 27.78], [-2.32, 4.87, 48.93], [-0.89, 6.05, 48.06], [-0.54, 8.53, 48.05], [-2.96, 9.57, 47.92], [-6.73, 6.13, 47.74], [-4.67, 7.08, 47.34], [-2.01, 6.76, 46.68], [-1.66, 8.93, 46.41], [-3.45, 4.31, 46.17], [-5.83, 5.25, 45.95], [-3.83, 6.34, 45.7], [-3.39, 8.4, 45.31], [-0.55, 8.08, 44.83], [-2.86, 3.42, 44.29], [-2.47, 5.77, 44.09], [-4.88, 6.76, 43.95], [-4.5, 9.16, 43.81], [-2.75, 10.28, 43.25], [-4.04, 4.15, 42.84], [-3.53, 6.18, 42.31], [-1.45, 7.31, 42.13], [-3.77, 8.26, 41.98], [-1.7, 9.38, 41.8], [-5.24, 5.67, 41.27], [-2.47, 5.28, 40.87], [-0.73, 6.44, 40.33], [-0.36, 8.77, 40.15], [-2.75, 9.77, 40.0], [-6.44, 6.37, 39.82], [-4.7, 7.53, 39.29], [-1.93, 7.13, 38.89], [-1.42, 9.16, 38.35], [-3.4, 4.55, 38.18], [-5.72, 5.5, 38.02], [-3.64, 6.63, 37.84], [-3.13, 8.66, 37.31], [-0.36, 8.26, 36.91], [-2.68, 3.68, 36.38], [-2.31, 6.02, 36.2], [-4.7, 7.02, 36.04], [-4.33, 9.35, 35.87], [-6.64, 4.77, 35.33], [-3.88, 4.38, 34.93], [-3.39, 6.41, 34.36], [-1.29, 7.54, 34.19], [-3.6, 8.5, 34.09], [-1.53, 9.63, 33.9], [-5.1, 5.91, 33.36], [-2.39, 5.65, 32.76], [-0.58, 6.72, 32.38], [-4.21, 3.23, 32.28], [-2.52, 9.92, 32.03], [-6.28, 6.71, 31.84], [-4.42, 7.84, 31.39], [-1.61, 7.49, 30.69], [-5.16, 3.8, 30.53], [-3.27, 4.59, 30.3], [-5.42, 5.77, 30.26], [-3.44, 6.62, 30.14], [-3.54, 7.2, 28.34], [-6.37, 7.74, 48.93], [-4.95, 8.92, 48.06], [3.52, 5.66, 48.05], [1.1, 6.7, 47.92], [-2.67, 3.26, 47.74], [-0.61, 4.21, 47.34], [2.05, 3.9, 46.68], [2.4, 6.06, 46.41], [0.61, 1.44, 46.17], [-1.77, 2.38, 45.95], [0.23, 3.47, 45.7], [0.67, 5.53, 45.31], [3.5, 5.21, 44.83], [-6.92, 6.29, 44.29], [1.58, 2.9, 44.09], [-0.82, 3.89, 43.95], [-0.44, 6.29, 43.81], [1.31, 7.41, 43.25], [0.02, 1.28, 42.84], [0.53, 3.31, 42.31], [2.61, 4.44, 42.13], [0.29, 5.39, 41.98], [2.36, 6.51, 41.8], [-1.18, 2.8, 41.27], [1.59, 2.41, 40.87], [-4.79, 9.31, 40.33], [3.7, 5.9, 40.15], [1.31, 6.9, 40.0], [-2.38, 3.5, 39.82], [-0.64, 4.66, 39.29], [2.13, 4.26, 38.89], [2.64, 6.29, 38.35], [0.66, 1.68, 38.18], [-1.66, 2.63, 38.02], [0.42, 3.76, 37.84], [0.93, 5.79, 37.31], [3.7, 5.39, 36.91], [-6.74, 6.55, 36.38], [1.75, 3.15, 36.2], [-0.64, 4.15, 36.04], [-0.27, 6.48, 35.87], [-2.58, 1.9, 35.33], [0.18, 1.51, 34.93], [0.69, 3.56, 34.4], [2.78, 4.7, 34.25], [0.42, 5.63, 34.02], [2.54, 6.75, 33.88], [-1.03, 3.06, 33.37], [1.8, 2.68, 33.0], [-4.58, 9.57, 32.45], [-0.16, 0.35, 32.24], [1.51, 7.1, 32.03], [-2.17, 3.69, 31.83], [-0.48, 4.92, 31.35], [2.24, 4.49, 31.1], [2.82, 6.55, 30.44], [0.88, 1.97, 30.32], [-1.39, 2.81, 30.18], [0.62, 3.98, 30.03], [1.31, 5.85, 29.28]], "relaxed_positions_A": [[-4.06, 5.76, 7.46], [-4.05, 8.63, 7.07], [-2.02, 8.62, 9.01], [-6.09, 5.76, 9.31], [-4.06, 5.75, 11.33], [-4.05, 8.62, 11.22], [-2.03, 8.61, 13.3], [-2.03, 5.74, 13.3], [-4.06, 11.48, 15.33], [-4.06, 8.61, 15.33], [-2.03, 8.61, 17.36], [-2.03, 5.74, 17.36], [-4.06, 5.74, 19.39], [-4.06, 8.61, 19.39], [-2.03, 8.61, 21.42], [-2.03, 5.74, 21.42], [-3.97, 5.7, 23.5], [-4.15, 8.52, 23.57], [-3.03, 8.51, 26.45], [-2.03, 5.86, 25.53], [-4.82, 6.31, 26.95], [-3.84, 10.38, 28.81], [-0.0, 0.02, 7.46], [0.01, 2.89, 7.07], [-6.08, 8.62, 9.01], [2.03, 5.76, 9.31], [-0.0, 0.01, 11.33], [0.0, 2.88, 11.22], [2.03, 2.87, 13.3], [-6.09, 5.74, 13.3], [0.0, 5.74, 15.33], [0.0, 2.87, 15.33], [2.03, 2.87, 17.36], [-6.09, 5.74, 17.36], [0.0, 0.0, 19.39], [0.0, 2.87, 19.39], [-6.09, 8.61, 21.42], [-6.09, 5.74, 21.42], [-0.04, 0.17, 23.26], [0.08, 3.01, 23.51], [-5.87, 8.74, 25.6], [-6.29, 5.28, 25.21], [0.47, 0.95, 27.26], [0.18, 3.52, 27.3], [-0.0, 5.76, 7.46], [-4.05, 2.89, 7.07], [-2.02, 2.88, 9.01], [-2.03, 5.76, 9.31], [-0.0, 5.75, 11.33], [-4.05, 2.88, 11.22], [-2.03, 2.87, 13.3], [2.03, 5.74, 13.3], [-4.06, 5.74, 15.33], [0.0, 8.61, 15.33], [-2.03, 2.87, 17.36], [2.03, 5.74, 17.36], [0.0, 5.74, 19.39], [0.0, 8.61, 19.39], [-2.03, 2.87, 21.42], [2.03, 5.74, 21.42], [-0.05, 5.81, 23.57], [0.01, 8.6, 23.38], [-2.18, 3.13, 25.43], [2.21, 5.99, 25.42], [0.98, 7.06, 27.48], [-4.64, 3.35, 27.79], [-2.32, 4.87, 48.92], [-0.89, 6.05, 48.05], [-0.54, 8.53, 48.03], [-2.96, 9.57, 47.9], [-6.73, 6.14, 47.73], [-4.67, 7.09, 47.32], [-2.01, 6.77, 46.67], [-1.66, 8.93, 46.39], [-3.45, 4.31, 46.15], [-5.83, 5.25, 45.93], [-3.83, 6.34, 45.69], [-3.39, 8.4, 45.3], [-0.56, 8.09, 44.81], [-2.86, 3.42, 44.28], [-2.48, 5.77, 44.08], [-4.88, 6.76, 43.93], [-4.5, 9.16, 43.79], [-2.75, 10.28, 43.23], [-4.04, 4.15, 42.83], [-3.53, 6.18, 42.29], [-1.45, 7.31, 42.12], [-3.77, 8.26, 41.96], [-1.7, 9.38, 41.78], [-5.24, 5.67, 41.25], [-2.47, 5.28, 40.85], [-0.73, 6.44, 40.32], [-0.36, 8.78, 40.14], [-2.75, 9.77, 39.98], [-6.44, 6.37, 39.81], [-4.7, 7.53, 39.28], [-1.93, 7.14, 38.87], [-1.42, 9.16, 38.34], [-3.4, 4.55, 38.16], [-5.72, 5.5, 38.01], [-3.65, 6.63, 37.83], [-3.13, 8.66, 37.3], [-0.36, 8.27, 36.89], [-2.68, 3.69, 36.36], [-2.31, 6.02, 36.18], [-4.7, 7.02, 36.03], [-4.33, 9.35, 35.85], [-6.65, 4.77, 35.32], [-3.88, 4.38, 34.92], [-3.39, 6.41, 34.35], [-1.29, 7.55, 34.18], [-3.6, 8.5, 34.07], [-1.53, 9.64, 33.88], [-5.1, 5.92, 33.34], [-2.38, 5.66, 32.75], [-0.58, 6.73, 32.37], [-4.2, 3.24, 32.27], [-2.52, 9.93, 32.02], [-6.28, 6.72, 31.83], [-4.41, 7.85, 31.38], [-1.61, 7.5, 30.68], [-5.15, 3.81, 30.52], [-3.26, 4.61, 30.28], [-5.41, 5.77, 30.26], [-3.45, 6.63, 30.12], [-3.56, 7.22, 28.33], [-6.38, 7.74, 48.92], [-4.95, 8.92, 48.05], [3.52, 5.66, 48.03], [1.1, 6.7, 47.9], [-2.67, 3.27, 47.73], [-0.61, 4.22, 47.32], [2.05, 3.9, 46.67], [2.4, 6.06, 46.39], [0.6, 1.44, 46.15], [-1.78, 2.38, 45.93], [0.23, 3.47, 45.69], [0.67, 5.53, 45.3], [3.5, 5.22, 44.81], [-6.92, 6.29, 44.28], [1.58, 2.9, 44.08], [-0.82, 3.89, 43.93], [-0.44, 6.29, 43.79], [1.31, 7.41, 43.23], [0.01, 1.28, 42.83], [0.53, 3.31, 42.29], [2.61, 4.44, 42.12], [0.29, 5.39, 41.96], [2.36, 6.51, 41.78], [-1.18, 2.8, 41.25], [1.58, 2.41, 40.85], [-4.79, 9.31, 40.32], [3.69, 5.91, 40.14], [1.31, 6.9, 39.98], [-2.39, 3.5, 39.81], [-0.64, 4.66, 39.28], [2.12, 4.27, 38.87], [2.64, 6.29, 38.34], [0.66, 1.68, 38.16], [-1.66, 2.63, 38.01], [0.41, 3.76, 37.83], [0.93, 5.79, 37.3], [3.7, 5.4, 36.89], [-6.74, 6.56, 36.36], [1.75, 3.15, 36.18], [-0.64, 4.15, 36.03], [-0.28, 6.48, 35.85], [-2.59, 1.9, 35.32], [0.18, 1.51, 34.92], [0.69, 3.56, 34.39], [2.78, 4.71, 34.25], [0.42, 5.64, 34.01], [2.54, 6.76, 33.87], [-1.02, 3.07, 33.36], [1.81, 2.68, 33.0], [-4.58, 9.57, 32.44], [-0.15, 0.36, 32.23], [1.5, 7.11, 32.02], [-2.16, 3.71, 31.82], [-0.47, 4.94, 31.34], [2.23, 4.5, 31.1], [2.81, 6.55, 30.44], [0.89, 1.98, 30.32], [-1.38, 2.82, 30.18], [0.62, 3.98, 30.02], [1.32, 5.85, 29.27]], "largest_force_eV_per_A": 0.049}, "notes_on_the_results": {"warnings": ["HfO₂'s bare levels, and so the dipole, are those of its partly filled plane, and may be far from a real surface's. So may the line-up, where the crystals hardly bond.", "The joined cell has rearranged, moving an atom of Br in AgBr by 2.2 Å and an atom of O in HfO₂ by 2.1 Å, and another search could end elsewhere.", "The crystals have begun to react or mix, and the values include that. These atoms have lost at least half of their shortest bonds to their own crystal, and are bonded to the other: 1 Br of AgBr (from Ag to Hf) and 1 O of HfO₂ (from Hf to Ag).", "Alone, the slab of AgBr has rearranged, moving an atom of Ag by 2.5 Å. Its bare levels are that slab's, and the work is measured against it."]}, "run_times": ["structure search with the learned potential PET-MAD and D3 (186 atoms): 549 s on 16 vCPUs (Intel Xeon).", "r²SCAN+rVV10 potentials and edges of a bulk crystal in our DFT code, 2 runs (2 to 12 atoms): 5 to 13 s each on 16 vCPUs (AMD EPYC).", "HSE06 band edges of a bulk crystal in our DFT code, 2 runs (2 to 12 atoms): 5 to 9 s each on 16 vCPUs (AMD EPYC).", "r²SCAN+rVV10 relaxation of a slab in our DFT code, 3 runs (66 to 186 atoms): 45 to 425 s each on 16 vCPUs (AMD EPYC).", "r²SCAN+rVV10 single point of a slab in our DFT code, 3 runs (66 to 186 atoms): 39 to 325 s each on 16 vCPUs (AMD EPYC)."]}